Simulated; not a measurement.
{"formula": "Ca2TaIr3", "space_group": "P6_3/mmc", "property": "plasma frequency and Fermi velocity", "method": {"name": "r²SCAN", "program": "The DFT code and BoltzTraP2 26.3.1", "known_error": "In our tests on 28 metals, its plasma frequencies missed the measured ones by 13% in the median and were mostly too high, most of all in the magnets Fe and FeSn, at 1.7 and 2.6 times the measured."}, "notes": ["BoltzTraP2 interpolated the bands from 1224 irreducible k-points. The sums over the Fermi surface are at 300 K, without spin–orbit coupling. The plasma frequency is Drude's, unscreened. All electrons are taken to have one mean free path λ, which isn't calculated. Correlations that make electrons heavier are left out."], "structure": {"cell": {"a": 5.657, "c": 8.043}, "sites": [["Ca", "4f", "1/3", "2/3", 0.0695], ["Ta", "2a", 0, 0, 0], ["Ir", "6h", 0.8268, 0.6536, 0.25]], "relaxed_in": "r²SCAN", "starting_structure": "a guess, made by putting other elements into another crystal's structure, and relaxing or resizing it with learned potentials"}, "values": {"plasma_frequency_eV": 3.97, "rms_fermi_velocity_1e5_m_per_s": 4.83, "resistivity_times_mean_free_path_1e-16_ohm_m2": 17.0, "lowest_plasma_frequency_eV": 3.55, "highest_plasma_frequency_eV": 4.71, "resistivity_times_mean_free_path_along_best_axis_1e-16_ohm_m2": 12.7, "resistivity_times_mean_free_path_along_worst_axis_1e-16_ohm_m2": 20.5}, "ground_state": {"method": "r²SCAN", "program": "dft", "energy_above_hull_meV_per_atom": 0, "magnetic_order": "none"}, "notes_on_the_results": {"notes": ["The plasma frequency is 3.55 eV in the ab plane and 4.71 along c, with a root mean square of 3.97. On their own k-mesh, these sums have 0.48 states per eV and atom at the Fermi level.", "The resistivity times λ is 20.5 × 10⁻¹⁶ Ω m² in the ab plane and 12.7 along c, with a harmonic mean of 17.0."]}, "run_times": {"this_property": ["r²SCAN single point with band energies (12 atoms, 245 k-points, bands at 40 k-points): 25 s on 4 vCPUs (AMD EPYC).", "r²SCAN single point with band energies, 9 runs (12 atoms, 245 k-points): from 12 s (bands at 95 k-points) to 32 s (bands at 320 k-points) on 16 vCPUs (AMD EPYC), summing to 3.3 min.", "BoltzTraP2, band interpolation and Boltzmann transport, 5 runs (12 atoms, 9 bands): from 5 s (95 irreducible k-points) to 15 s (1,224 irreducible k-points) on 4 vCPUs (AMD EPYC), summing to 41 s.", "Together these used 58 vCPU-minutes."]}}